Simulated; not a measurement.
{"series": "Paramagnetic pairs with a vacancy of Ga in β-Ga₂O₃, at the charge -1", "what_changes": "its partner (a small v is a vacancy)", "about": "These values are gathered from the members' own records, and the series may have further members that aren't given here. A pair of members is compared in the methods that have both. The methods disagree on it if two put it in opposite orders, each by more than any stated margin, and it's otherwise too close to tell if one is within that margin. Signs are counted likewise. A percentage is null where the mean size is within the margin. Agreement between methods doesn't show that they're right.", "quantities": [{"quantity": "the principal hyperfine coupling of ⁶⁹Ga, for the shell and along the axis where it's largest in HSE06, in MHz", "methods_and_checks": ["These are calculated by DFT in VASP, in HSE06, a dielectric-dependent PBE0, r²SCAN and PBEsol, all at HSE06's static structure, with no spin–orbit coupling. Even in the hybrids, a small isotropic part can be off by tens of per cent or more for that reason, as each record's tests on radicals show. Each cell has one k-point. For the same spin density a coupling goes as 1/S. Against measured couplings, HSE06's median error in size was 7% for nuclei other than transition-metal guests' own, which passed our check, and 39% for those, which missed it: d³ and d⁵ ions were too small, and the d⁷ and d⁸ ions of Co, Ni and Cu too large."], "members": [{"member": "Al_Ga, S = 1", "note": "on site 1 of Ga's 2 kinds (4 O at a mean 1.84 Å in the crystal) and site 1 of Ga's 2 kinds (4 O at a mean 1.84 Å in the crystal)", "HSE06": -43.8, "DD-PBE0": -43.4, "r²SCAN": -46.5, "PBEsol": -46.5}, {"member": "Be_Ga, S = 1/2", "note": "on site 1 of Ga's 2 kinds (4 O at a mean 1.84 Å in the crystal) and site 2 of Ga's 2 kinds (6 O at a mean 2.00 Å in the crystal); another state is close; never the lowest charge", "HSE06": -46.1, "DD-PBE0": -45.5, "r²SCAN": -59.5, "PBEsol": -50.2}, {"member": "Ca_Ga, S = 1/2", "note": "on site 1 of Ga's 2 kinds (4 O at a mean 1.84 Å in the crystal) and site 2 of Ga's 2 kinds (6 O at a mean 2.00 Å in the crystal)", "HSE06": -46.6, "DD-PBE0": -46.2, "r²SCAN": -59.8, "PBEsol": -50.1}, {"member": "F_O, S = 1/2", "note": "on site 1 of Ga's 2 kinds (4 O at a mean 1.84 Å in the crystal) and site 1 of O's 3 kinds (3 Ga at a mean 1.91 Å in the crystal)", "HSE06": -87.1, "DD-PBE0": -86.5, "r²SCAN": -91.9, "PBEsol": -92.3}, {"member": "Ge_Ga, S = 1/2", "note": "on site 1 of Ga's 2 kinds (4 O at a mean 1.84 Å in the crystal) and site 1 of Ga's 2 kinds (4 O at a mean 1.84 Å in the crystal); never the lowest charge", "HSE06": -86.1, "DD-PBE0": -85.4, "r²SCAN": -90.5, "PBEsol": -73.7}, {"member": "H_i, S = 1/2", "note": "on site 1 of Ga's 2 kinds (4 O at a mean 1.84 Å in the crystal)", "HSE06": -86.5, "DD-PBE0": -86.0, "r²SCAN": -91.5, "PBEsol": -92.5}, {"member": "Hf_Ga, S = 1/2", "note": "on site 1 of Ga's 2 kinds (4 O at a mean 1.84 Å in the crystal) and site 1 of Ga's 2 kinds (4 O at a mean 1.84 Å in the crystal); never the lowest charge", "HSE06": -85.2, "DD-PBE0": -84.6, "r²SCAN": -90.1, "PBEsol": -91.3}, {"member": "In_Ga, S = 1", "note": "on site 1 of Ga's 2 kinds (4 O at a mean 1.84 Å in the crystal) and site 2 of Ga's 2 kinds (6 O at a mean 2.00 Å in the crystal)", "HSE06": -44.3, "DD-PBE0": -44.0, "r²SCAN": -47.0, "PBEsol": -47.0}, {"member": "N_O, S = 1/2", "note": "on site 1 of Ga's 2 kinds (4 O at a mean 1.84 Å in the crystal) and site 3 of O's 3 kinds (3 Ga at a mean 1.87 Å in the crystal); never the lowest charge", "HSE06": -118.0, "DD-PBE0": -119.0, "r²SCAN": -131.0, "PBEsol": -102.0}, {"member": "Si_Ga, S = 1/2", "note": "on site 1 of Ga's 2 kinds (4 O at a mean 1.84 Å in the crystal) and site 1 of Ga's 2 kinds (4 O at a mean 1.84 Å in the crystal); never the lowest charge", "HSE06": -85.4, "DD-PBE0": -84.8, "r²SCAN": -89.2, "PBEsol": -71.9}, {"member": "Sn_Ga, S = 1/2", "note": "on site 1 of Ga's 2 kinds (4 O at a mean 1.84 Å in the crystal) and site 1 of Ga's 2 kinds (4 O at a mean 1.84 Å in the crystal); never the lowest charge", "HSE06": -85.2, "DD-PBE0": -84.7, "r²SCAN": -90.3}], "agreement": {"margin": 1.0, "all methods": {"on_each_member's_sign": {"agree": 11, "disagree": 0}, "on_each_pair's_order": {"agree": 43, "disagree": 0, "too_close_to_tell": 12}}, "DD-PBE0 against HSE06": {"on_each_member's_sign": {"agree": 11, "disagree": 0}, "on_each_pair's_order": {"agree": 44, "disagree": 0, "too_close_to_tell": 11}, "mean_difference": 0.382, "mean_absolute_difference_as_percent_of_the_mean_size": 0.8, "mean_absolute_difference_in_changes_between_members_as_percent_of_their_mean_size": 1.5}, "r²SCAN against HSE06": {"on_each_member's_sign": {"agree": 11, "disagree": 0}, "on_each_pair's_order": {"agree": 44, "disagree": 0, "too_close_to_tell": 11}, "mean_difference": -6.64, "mean_absolute_difference_as_percent_of_the_mean_size": 9.0, "mean_absolute_difference_in_changes_between_members_as_percent_of_their_mean_size": 16.8}, "PBEsol against HSE06": {"on_each_member's_sign": {"agree": 10, "disagree": 0}, "on_each_pair's_order": {"agree": 36, "disagree": 0, "too_close_to_tell": 9}, "mean_difference": 1.16, "mean_absolute_difference_as_percent_of_the_mean_size": 9.9, "mean_absolute_difference_in_changes_between_members_as_percent_of_their_mean_size": 33.3}}}, {"quantity": "the principal hyperfine coupling of ¹⁷O, for the shell and along the axis where it's largest in HSE06, in MHz", "methods_and_checks": ["These are calculated by DFT in VASP, in HSE06, a dielectric-dependent PBE0, r²SCAN and PBEsol, all at HSE06's static structure, with no spin–orbit coupling. Even in the hybrids, a small isotropic part can be off by tens of per cent or more for that reason, as each record's tests on radicals show. Each cell has one k-point. For the same spin density a coupling goes as 1/S. Against measured couplings, HSE06's median error in size was 7% for nuclei other than transition-metal guests' own, which passed our check, and 39% for those, which missed it: d³ and d⁵ ions were too small, and the d⁷ and d⁸ ions of Co, Ni and Cu too large."], "members": [{"member": "Al_Ga, S = 1", "note": "on site 1 of Ga's 2 kinds (4 O at a mean 1.84 Å in the crystal) and site 1 of Ga's 2 kinds (4 O at a mean 1.84 Å in the crystal)", "HSE06": -159.0, "DD-PBE0": -160.0, "r²SCAN": -181.0, "PBEsol": -121.0}, {"member": "Be_Ga, S = 1/2", "note": "on site 1 of Ga's 2 kinds (4 O at a mean 1.84 Å in the crystal) and site 2 of Ga's 2 kinds (6 O at a mean 2.00 Å in the crystal); another state is close; never the lowest charge", "HSE06": -226.0, "DD-PBE0": -228.0, "r²SCAN": -243.0, "PBEsol": -179.0}, {"member": "Ca_Ga, S = 1/2", "note": "on site 1 of Ga's 2 kinds (4 O at a mean 1.84 Å in the crystal) and site 2 of Ga's 2 kinds (6 O at a mean 2.00 Å in the crystal)", "HSE06": -219.0, "DD-PBE0": -221.0, "r²SCAN": -234.0, "PBEsol": -172.0}, {"member": "F_O, S = 1/2", "note": "on site 1 of Ga's 2 kinds (4 O at a mean 1.84 Å in the crystal) and site 1 of O's 3 kinds (3 Ga at a mean 1.91 Å in the crystal)", "HSE06": -318.0, "DD-PBE0": -321.0, "r²SCAN": -363.0, "PBEsol": -241.0}, {"member": "Ge_Ga, S = 1/2", "note": "on site 1 of Ga's 2 kinds (4 O at a mean 1.84 Å in the crystal) and site 1 of Ga's 2 kinds (4 O at a mean 1.84 Å in the crystal); never the lowest charge", "HSE06": -306.0, "DD-PBE0": -310.0, "r²SCAN": -333.0, "PBEsol": -203.0}, {"member": "H_i, S = 1/2", "note": "on site 1 of Ga's 2 kinds (4 O at a mean 1.84 Å in the crystal)", "HSE06": -318.0, "DD-PBE0": -320.0, "r²SCAN": -363.0, "PBEsol": -246.0}, {"member": "Hf_Ga, S = 1/2", "note": "on site 1 of Ga's 2 kinds (4 O at a mean 1.84 Å in the crystal) and site 1 of Ga's 2 kinds (4 O at a mean 1.84 Å in the crystal); never the lowest charge", "HSE06": -316.0, "DD-PBE0": -319.0, "r²SCAN": -364.0, "PBEsol": -236.0}, {"member": "In_Ga, S = 1", "note": "on site 1 of Ga's 2 kinds (4 O at a mean 1.84 Å in the crystal) and site 2 of Ga's 2 kinds (6 O at a mean 2.00 Å in the crystal)", "HSE06": -159.0, "DD-PBE0": -161.0, "r²SCAN": -181.0, "PBEsol": -121.0}, {"member": "N_O, S = 1/2", "note": "on site 1 of Ga's 2 kinds (4 O at a mean 1.84 Å in the crystal) and site 3 of O's 3 kinds (3 Ga at a mean 1.87 Å in the crystal); never the lowest charge", "HSE06": -116.0, "DD-PBE0": -116.0, "r²SCAN": -125.0, "PBEsol": -99.8}, {"member": "Si_Ga, S = 1/2", "note": "on site 1 of Ga's 2 kinds (4 O at a mean 1.84 Å in the crystal) and site 1 of Ga's 2 kinds (4 O at a mean 1.84 Å in the crystal); never the lowest charge", "HSE06": -307.0, "DD-PBE0": -310.0, "r²SCAN": -331.0, "PBEsol": -201.0}, {"member": "Sn_Ga, S = 1/2", "note": "on site 1 of Ga's 2 kinds (4 O at a mean 1.84 Å in the crystal) and site 1 of Ga's 2 kinds (4 O at a mean 1.84 Å in the crystal); never the lowest charge", "HSE06": -317.0, "DD-PBE0": -319.0, "r²SCAN": -364.0}], "agreement": {"margin": 1.0, "all methods": {"on_each_member's_sign": {"agree": 11, "disagree": 0}, "on_each_pair's_order": {"agree": 47, "disagree": 0, "too_close_to_tell": 8}}, "DD-PBE0 against HSE06": {"on_each_member's_sign": {"agree": 11, "disagree": 0}, "on_each_pair's_order": {"agree": 48, "disagree": 0, "too_close_to_tell": 7}, "mean_difference": -2.18, "mean_absolute_difference_as_percent_of_the_mean_size": 0.9, "mean_absolute_difference_in_changes_between_members_as_percent_of_their_mean_size": 1.4}, "r²SCAN against HSE06": {"on_each_member's_sign": {"agree": 11, "disagree": 0}, "on_each_pair's_order": {"agree": 47, "disagree": 0, "too_close_to_tell": 8}, "mean_difference": -29.2, "mean_absolute_difference_as_percent_of_the_mean_size": 11.6, "mean_absolute_difference_in_changes_between_members_as_percent_of_their_mean_size": 19.1}, "PBEsol against HSE06": {"on_each_member's_sign": {"agree": 10, "disagree": 0}, "on_each_pair's_order": {"agree": 42, "disagree": 0, "too_close_to_tell": 3}, "mean_difference": 62.4, "mean_absolute_difference_as_percent_of_the_mean_size": 25.5, "mean_absolute_difference_in_changes_between_members_as_percent_of_their_mean_size": 39.1}}}]}